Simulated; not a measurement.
{"material": "P-3m1 La₂O₃(01-11) on Fm-3m LaN(100)", "family": "junctions of semiconductors and insulators", "design": {"substrate": "LaN", "film": "La2O3", "fit": 1}, "method": "One abrupt interface between two stoichiometric slabs in vacuum, at 0 K, with the film strained to the substrate. Indices are on the axes of each space group's standard setting. Each crystal was relaxed beforehand in r²SCAN+rVV10 in VASP. The learned potential PET-MAD ranked its faces and endings, and with D3 chose the arrangement, and but for magnetic metals and some other magnets set the film's thinning and inner displacements and each slab's far face, which DFT holds as they are. r²SCAN+rVV10 in our DFT code (PAW, 480 eV, dipole correction) relaxed up to 6 Å on each side of the interface, and the same atoms of each slab alone, for up to three pairs of endings. The values are those of the pair with the highest work of separation less the cost of its two cuts, which is the potential's less what the bare slabs gain in DFT. Band edges are those of the unstrained bulk crystals in HSE06, plus any spin–orbit shift from r²SCAN in VASP, lined up by the atoms' potentials in each slab's middle, and followed to the interface along any field there.", "check_against_measurements": {"summary": "The valence offsets were compared with published measurements on 103 pairs, whatever face was measured, and the conduction offsets on 40, many of them derived from measured gaps. They were 0.91 and 0.93 eV off (root mean square). Half of the valence offsets were within 0.38 eV, but 19 missed by over 1 eV, and the worst by 3.9 eV. Sorted afterwards, those with a face that is said to be made neutral by a partly filled plane, or with a warning of a field, did no better than predicting no change, and those with a gap of over 6 eV were about 1.2 eV off. The work and the dipole are unchecked. About a fifth of the library was added after this comparison: most of its magnets, ordered alloys and semimetals, every crystal of over 24 atoms, and those with Pr, Nd or a noble gas.", "properties": {"valence offset": {"bar": "missed, with a mean error in a change of 0.92 eV, against a bar of 0.35 and 1.76 for predicting no change", "least_change_taken_as_resolved": "0.95 eV"}, "conduction offset": {"bar": "missed, with a mean error in a change of 0.70 eV, against a bar of 0.35 and 1.42 for predicting no change", "least_change_taken_as_resolved": "0.95 eV"}}}, "known_limit": "Our DFT code often warns that a k-mesh, which is shifted off Γ, lacks the crystal's symmetry. For 107 bulk crystals with that warning, the HSE06 gaps were within 0.1 eV of VASP's. Its effect on the slabs is untested.", "warnings": ["Nothing tests how far the two crystals would react in time, or whether this interface could be grown. Other faces, endings or oxygen contents can give very different values."], "substrate": {"formula": "LaN", "space_group": "Fm-3m", "lattice_lengths_A": [5.29, 5.29, 5.29], "face": "(100)", "cells_in_the_ending": 1, "outer_planes_before_relaxing": "LaN, LaN at 2.6 Å", "on_the_relaxed_bare_face": "each element's outermost atom lies at a depth of 0.0 Å for La and 0.2 Å for N", "hse06_gap_eV": 0.64, "r2scan_rvv10_gap_without_spin_orbit_coupling_eV": 0.13, "spin_orbit_coupling_included": true, "bare_ionisation_energy_eV": 3.42, "bare_electron_affinity_eV": 2.77}, "film": {"formula": "La2O3", "space_group": "P-3m1", "lattice_lengths_A": [3.924, 3.924, 6.077], "face": "(01-11)", "cells_in_the_ending": 1, "outer_planes_before_relaxing": "O, LaO at 0.8 Å, La at 1.2 Å, O at 1.9 Å", "on_the_relaxed_bare_face": "each element's outermost atom lies at a depth of 0.0 Å for O and 0.6 Å for La", "note": "The lattice lengths are the unstrained crystal's, and the bare levels the strained film's.", "hse06_gap_eV": 5.27, "r2scan_rvv10_gap_without_spin_orbit_coupling_eV": 4.18, "spin_orbit_coupling_included": true, "bare_ionisation_energy_eV": 5.92, "bare_electron_affinity_eV": 0.64}, "fit": "3 cells of La₂O₃(01-11) on 6 of LaN(100), with [11-2-3] along [011], in 84.0 Å² and 213 atoms; the film is strained by +4.2% and −1.7% in the plane and −0.8% along its normal", "values": {"valence_offset_eV": -2.65, "conduction_offset_eV": 1.98, "work_of_separation_J_per_m2": 0.94, "shortest_distance_across_A": 2.42, "interface_dipole_eV": -0.15, "alignment": "straddling (type I), with the lower conduction edge in LaN and the higher valence edge in LaN"}, "standard_errors": {}, "definitions": {"valence_offset_eV": "The film's valence edge less the substrate's.", "conduction_offset_eV": "The film's conduction edge less the substrate's.", "work_of_separation_J_per_m2": "The energy to part the interface into two relaxed slabs, with the film still strained.", "shortest_distance_across_A": "The shortest distance between an atom of the substrate and one of the film.", "interface_dipole_eV": "How far joining raises the film's levels against the substrate's, from where a common vacuum level puts them."}, "search": ["the learned potential PET-MAD, with D3's dispersion, relaxed 32 placings, and has a work of separation of 1.14 J/m² for this one", "LaN ends, before relaxing and in one cell of its face, in LaN, LaN at 2.6 Å", "La₂O₃ ends, before relaxing and in one cell of its face, in O, LaO at 0.8 Å, La at 1.2 Å, O at 1.9 Å"], "other_endings": [], "bonding": "shortest distance across 2.42 Å (O–La, the film's atom first); contacts within 1.17 times their covalent radii and 0.7 Å of both atoms' shortest: O–La 6.0 per nm² at 2.42–2.89 Å, La–N 4.8 per nm² at 2.65–3.19 Å, La–La 1.2 per nm² at 3.72 Å", "structure": {"cell_A": [[-7.481, 0.0, 0.0], [-3.741, -11.222, 0.0], [0.0, 0.0, 56.0]], "symbols": "La N La N La N La N La N La N La N La N La N La N La N La N La N La N La N La N La N La N La N La N La N La N La N La N La N La N La N La N La N La N La N La N La N La N La N La N La N La N La N La N La N La N La N La N La N La N La N La N La N La N La N La N La N La N O La O La O O La O La O O La O La O O La O La O O La O La O O La O La O O La O La O O La O La O O La O La O O La O La O O La O La O O La O La O O La O La O O La O La O O La O La O O La O La O O La O La O O La O La O O La O La O O La O La O O La O La O", "substrate_atoms": 108, "positions_from_the_learned_potential_A": [[-7.48, -7.48, 6.86], [-5.62, -5.62, 6.96], [-5.61, -5.61, 9.39], [-7.48, -7.48, 9.31], [-7.48, -7.48, 11.98], [-5.61, -5.61, 11.98], [-5.61, -5.61, 14.63], [-7.48, -7.48, 14.63], [-7.48, -7.48, 17.27], [-5.61, -5.61, 17.27], [-5.61, -5.61, 19.92], [-7.48, -7.48, 19.92], [-7.48, -7.48, 22.56], [-5.61, -5.61, 22.56], [-5.64, -5.62, 25.15], [-7.52, -7.46, 25.13], [-7.7, -7.38, 27.74], [-5.68, -5.69, 27.67], [-7.48, -3.74, 6.86], [-5.62, -1.88, 6.96], [-5.61, -1.87, 9.39], [-7.48, -3.74, 9.31], [-7.48, -3.74, 11.98], [-5.61, -1.87, 11.98], [-5.61, -1.87, 14.63], [-7.48, -3.74, 14.63], [-7.48, -3.74, 17.27], [-5.61, -1.87, 17.27], [-5.61, -1.87, 19.92], [-7.48, -3.74, 19.92], [-7.48, -3.74, 22.56], [-5.61, -1.87, 22.56], [-5.59, -1.89, 25.14], [-7.45, -3.73, 25.14], [-7.44, -3.64, 27.78], [-5.48, -1.87, 27.71], [-3.74, -7.48, 6.86], [-1.88, -5.62, 6.96], [-9.35, -5.61, 9.39], [-3.74, -7.48, 9.31], [-3.74, -7.48, 11.98], [-1.87, -5.61, 11.98], [-9.35, -5.61, 14.63], [-3.74, -7.48, 14.63], [-3.74, -7.48, 17.27], [-1.87, -5.61, 17.27], [-9.35, -5.61, 19.92], [-3.74, -7.48, 19.92], [-3.74, -7.48, 22.56], [-9.35, -5.61, 22.56], [-1.87, -5.61, 25.12], [-3.77, -7.5, 25.15], [-3.89, -7.56, 27.75], [-9.31, -5.5, 27.69], [-3.74, -3.74, 6.86], [-1.88, -1.88, 6.96], [-1.87, -1.87, 9.39], [-3.74, -3.74, 9.31], [-3.74, -3.74, 11.98], [-1.87, -1.87, 11.98], [-1.87, -1.87, 14.63], [-3.74, -3.74, 14.63], [-3.74, -3.74, 17.27], [-1.87, -1.87, 17.27], [-1.87, -1.87, 19.92], [-3.74, -3.74, 19.92], [-3.74, -3.74, 22.56], [-1.87, -1.87, 22.56], [-1.82, -1.86, 25.13], [-3.75, -3.77, 25.1], [-3.66, -3.8, 27.61], [-1.68, -1.91, 27.57], [-7.48, -11.22, 6.86], [-5.62, -9.36, 6.96], [-5.61, -9.35, 9.39], [-7.48, -11.22, 9.31], [-7.48, -11.22, 11.98], [-5.61, -9.35, 11.98], [-5.61, -9.35, 14.63], [-3.74, 0.0, 14.63], [-3.74, 0.0, 17.27], [-5.61, -9.35, 17.27], [-5.61, -9.35, 19.92], [-3.74, 0.0, 19.92], [-3.74, 0.0, 22.56], [-5.61, -9.35, 22.56], [-5.64, -9.33, 25.15], [-3.72, -0.01, 25.13], [-3.68, -0.03, 27.67], [-5.67, -9.43, 27.67], [-11.22, -11.22, 6.86], [-9.36, -9.36, 6.96], [-9.35, -9.35, 9.39], [-3.74, -11.22, 9.31], [-11.22, -11.22, 11.98], [-9.35, -9.35, 11.98], [-9.35, -9.35, 14.63], [0.0, 0.0, 14.63], [0.0, 0.0, 17.27], [-9.35, -9.35, 17.27], [-9.35, -9.35, 19.92], [-11.22, -11.22, 19.92], [0.0, 0.0, 22.56], [-9.35, -9.35, 22.56], [-9.37, -9.34, 25.15], [-11.19, -11.21, 25.23], [-11.15, -11.21, 27.69], [-9.41, -9.33, 27.64], [-4.57, -0.49, 49.14], [-4.17, -2.72, 48.57], [-1.33, -1.1, 48.12], [-7.81, -3.57, 47.98], [-6.1, -2.06, 47.36], [-3.56, -2.63, 46.32], [-1.83, -1.12, 45.69], [-8.08, -3.48, 45.47], [-5.56, -2.01, 45.09], [-3.88, -0.49, 44.47], [-1.3, -1.16, 43.38], [-8.32, -3.37, 42.73], [-5.83, -1.96, 42.46], [-3.34, -0.54, 42.19], [-2.88, -2.76, 41.54], [-7.77, -3.47, 40.44], [-6.06, -1.95, 39.79], [-3.57, -0.53, 39.52], [-2.33, -2.85, 39.25], [-0.62, -1.33, 38.6], [-5.52, -2.05, 37.49], [-3.8, -0.52, 36.84], [-2.56, -2.85, 36.58], [-7.56, -1.43, 36.3], [-7.09, -3.65, 35.66], [-3.32, -0.51, 34.49], [-2.86, -2.82, 33.92], [-7.91, -1.35, 33.57], [-9.12, -11.19, 33.39], [-4.95, -2.19, 32.78], [-2.4, -2.85, 31.64], [-0.88, -1.28, 31.03], [-6.19, -0.23, 30.88], [-4.6, -2.0, 30.5], [-2.99, -0.38, 30.04], [-5.82, -4.23, 49.14], [-5.41, -6.46, 48.57], [-2.57, -4.84, 48.12], [-9.06, -7.31, 47.98], [-7.35, -5.8, 47.36], [-4.81, -6.37, 46.32], [-3.08, -4.87, 45.69], [-9.32, -7.22, 45.47], [-6.81, -5.75, 45.09], [-5.13, -4.24, 44.47], [-2.55, -4.9, 43.38], [-9.57, -7.11, 42.73], [-7.08, -5.7, 42.46], [-4.59, -4.28, 42.19], [-4.12, -6.5, 41.54], [-9.02, -7.21, 40.44], [-7.31, -5.69, 39.79], [-4.82, -4.27, 39.52], [-3.58, -6.6, 39.25], [-1.87, -5.07, 38.6], [-6.76, -5.79, 37.49], [-5.05, -4.26, 36.84], [-3.81, -6.59, 36.58], [-8.8, -5.17, 36.3], [-8.34, -7.39, 35.66], [-4.53, -4.37, 34.55], [-4.09, -6.59, 33.91], [-8.83, -4.9, 33.78], [-6.65, -3.71, 33.41], [-6.02, -5.91, 32.66], [-2.58, -6.78, 32.06], [-1.85, -5.01, 30.74], [-7.21, -3.67, 30.47], [-5.7, -5.7, 30.3], [-3.92, -4.28, 29.93], [-7.07, -7.97, 49.14], [-6.66, -10.2, 48.57], [-3.82, -8.58, 48.12], [-10.3, -11.05, 47.98], [-8.59, -9.54, 47.36], [-6.06, -10.11, 46.32], [-4.33, -8.61, 45.69], [-10.57, -10.96, 45.47], [-8.06, -9.49, 45.09], [-6.38, -7.98, 44.47], [-3.8, -8.64, 43.38], [-10.81, -10.85, 42.73], [-8.33, -9.44, 42.46], [-5.84, -8.02, 42.19], [-5.37, -10.24, 41.54], [-10.27, -10.95, 40.44], [-8.56, -9.43, 39.79], [-6.07, -8.01, 39.52], [-4.83, -10.34, 39.25], [-3.11, -8.81, 38.6], [-8.01, -9.53, 37.49], [-6.3, -8.0, 36.84], [-5.06, -10.33, 36.58], [-10.05, -8.91, 36.3], [-9.59, -11.13, 35.66], [-5.85, -8.05, 34.51], [-5.29, -10.25, 33.98], [-3.1, -9.05, 33.77], [-7.87, -7.24, 33.35], [-7.87, -9.39, 32.35], [-4.82, -10.16, 31.69], [-10.3, -8.96, 31.19], [-7.65, -7.11, 30.2], [-6.45, -9.28, 30.38], [-4.51, -7.79, 30.07]], "relaxed_positions_A": [[-7.48, -7.48, 6.86], [-5.62, -5.62, 6.96], [-5.61, -5.61, 9.39], [-7.48, -7.48, 9.31], [-7.48, -7.48, 11.98], [-5.61, -5.61, 11.98], [-5.61, -5.61, 14.63], [-7.48, -7.48, 14.63], [-7.48, -7.48, 17.27], [-5.61, -5.61, 17.27], [-5.61, -5.61, 19.92], [-7.48, -7.48, 19.92], [-7.48, -7.48, 22.56], [-5.61, -5.61, 22.56], [-5.65, -5.61, 25.24], [-7.54, -7.47, 25.22], [-7.71, -7.36, 27.9], [-5.67, -5.76, 27.83], [-7.48, -3.74, 6.86], [-5.62, -1.88, 6.96], [-5.61, -1.87, 9.39], [-7.48, -3.74, 9.31], [-7.48, -3.74, 11.98], [-5.61, -1.87, 11.98], [-5.61, -1.87, 14.63], [-7.48, -3.74, 14.63], [-7.48, -3.74, 17.27], [-5.61, -1.87, 17.27], [-5.61, -1.87, 19.92], [-7.48, -3.74, 19.92], [-7.48, -3.74, 22.56], [-5.61, -1.87, 22.56], [-5.6, -1.88, 25.22], [-7.42, -3.74, 25.22], [-7.42, -3.64, 27.89], [-5.4, -1.94, 27.78], [-3.74, -7.48, 6.86], [-1.88, -5.62, 6.96], [-9.35, -5.61, 9.39], [-3.74, -7.48, 9.31], [-3.74, -7.48, 11.98], [-1.87, -5.61, 11.98], [-9.35, -5.61, 14.63], [-3.74, -7.48, 14.63], [-3.74, -7.48, 17.27], [-1.87, -5.61, 17.27], [-9.35, -5.61, 19.92], [-3.74, -7.48, 19.92], [-3.74, -7.48, 22.56], [-9.35, -5.61, 22.56], [-1.87, -5.6, 25.2], [-3.77, -7.52, 25.26], [-3.91, -7.56, 27.85], [-9.21, -5.49, 27.78], [-3.74, -3.74, 6.86], [-1.88, -1.88, 6.96], [-1.87, -1.87, 9.39], [-3.74, -3.74, 9.31], [-3.74, -3.74, 11.98], [-1.87, -1.87, 11.98], [-1.87, -1.87, 14.63], [-3.74, -3.74, 14.63], [-3.74, -3.74, 17.27], [-1.87, -1.87, 17.27], [-1.87, -1.87, 19.92], [-3.74, -3.74, 19.92], [-3.74, -3.74, 22.56], [-1.87, -1.87, 22.56], [-1.84, -1.85, 25.22], [-3.74, -3.81, 25.2], [-3.64, -3.78, 27.74], [-1.66, -1.98, 27.64], [-7.48, -11.22, 6.86], [-5.62, -9.36, 6.96], [-5.61, -9.35, 9.39], [-7.48, -11.22, 9.31], [-7.48, -11.22, 11.98], [-5.61, -9.35, 11.98], [-5.61, -9.35, 14.63], [-3.74, 0.0, 14.63], [-3.74, 0.0, 17.27], [-5.61, -9.35, 17.27], [-5.61, -9.35, 19.92], [-3.74, 0.0, 19.92], [-3.74, 0.0, 22.56], [-5.61, -9.35, 22.56], [-5.67, -9.32, 25.23], [-3.71, -0.03, 25.24], [-3.75, 0.0, 27.77], [-5.59, -9.49, 27.72], [-11.22, -11.22, 6.86], [-9.36, -9.36, 6.96], [-9.35, -9.35, 9.39], [-3.74, -11.22, 9.31], [-11.22, -11.22, 11.98], [-9.35, -9.35, 11.98], [-9.35, -9.35, 14.63], [0.0, 0.0, 14.63], [0.0, 0.0, 17.27], [-9.35, -9.35, 17.27], [-9.35, -9.35, 19.92], [-11.22, -11.22, 19.92], [0.0, 0.0, 22.56], [-9.35, -9.35, 22.56], [-9.39, -9.32, 25.23], [-11.19, -11.23, 25.38], [-11.23, -11.19, 27.8], [-9.36, -9.35, 27.74], [-4.61, -0.46, 49.33], [-4.21, -2.7, 48.77], [-1.37, -1.07, 48.31], [-7.85, -3.54, 48.17], [-6.14, -2.03, 47.55], [-3.6, -2.6, 46.51], [-1.87, -1.1, 45.89], [-8.12, -3.45, 45.66], [-5.61, -1.98, 45.29], [-3.92, -0.47, 44.66], [-1.34, -1.13, 43.57], [-8.36, -3.34, 42.92], [-5.87, -1.93, 42.65], [-3.38, -0.51, 42.38], [-2.92, -2.73, 41.73], [-7.82, -3.44, 40.63], [-6.1, -1.92, 39.98], [-3.62, -0.5, 39.71], [-2.37, -2.83, 39.44], [-0.66, -1.31, 38.79], [-5.56, -2.02, 37.69], [-3.85, -0.5, 37.04], [-2.61, -2.82, 36.77], [-7.6, -1.4, 36.49], [-7.13, -3.62, 35.85], [-3.31, -0.5, 34.71], [-2.85, -2.78, 34.1], [-7.92, -1.34, 33.76], [-9.12, -11.16, 33.57], [-4.94, -2.17, 32.96], [-2.36, -2.82, 31.82], [-0.79, -1.28, 31.19], [-6.09, -0.17, 31.06], [-4.51, -2.02, 30.68], [-2.88, -0.42, 30.16], [-5.86, -4.2, 49.33], [-5.45, -6.44, 48.77], [-2.61, -4.81, 48.31], [-9.1, -7.28, 48.17], [-7.39, -5.77, 47.55], [-4.85, -6.34, 46.51], [-3.12, -4.84, 45.89], [-9.36, -7.19, 45.66], [-6.85, -5.72, 45.29], [-5.17, -4.21, 44.66], [-2.59, -4.87, 43.57], [-9.61, -7.09, 42.92], [-7.12, -5.67, 42.65], [-4.63, -4.25, 42.38], [-4.17, -6.47, 41.73], [-9.06, -7.18, 40.63], [-7.35, -5.66, 39.98], [-4.86, -4.25, 39.71], [-3.62, -6.57, 39.44], [-1.91, -5.05, 38.79], [-6.8, -5.76, 37.69], [-5.09, -4.24, 37.04], [-3.85, -6.56, 36.77], [-8.84, -5.14, 36.49], [-8.38, -7.36, 35.85], [-4.52, -4.34, 34.75], [-4.08, -6.55, 34.1], [-8.85, -4.92, 33.93], [-6.65, -3.7, 33.58], [-6.04, -5.89, 32.84], [-2.7, -6.73, 32.17], [-1.81, -5.0, 30.93], [-7.12, -3.64, 30.76], [-5.66, -5.72, 30.47], [-3.88, -4.31, 30.08], [-7.11, -7.94, 49.33], [-6.7, -10.18, 48.77], [-3.86, -8.55, 48.31], [-10.34, -11.02, 48.17], [-8.64, -9.52, 47.55], [-6.1, -10.08, 46.51], [-4.37, -8.58, 45.89], [-10.61, -10.93, 45.66], [-8.1, -9.46, 45.29], [-6.42, -7.95, 44.66], [-3.84, -8.61, 43.57], [-10.85, -10.83, 42.92], [-8.37, -9.41, 42.65], [-5.88, -7.99, 42.38], [-5.41, -10.21, 41.73], [-10.31, -10.93, 40.63], [-8.6, -9.4, 39.98], [-6.11, -7.99, 39.71], [-4.87, -10.31, 39.44], [-3.16, -8.79, 38.79], [-8.05, -9.5, 37.69], [-6.34, -7.98, 37.04], [-5.1, -10.3, 36.77], [-10.09, -8.88, 36.49], [-9.63, -11.1, 35.85], [-5.84, -8.01, 34.72], [-5.34, -10.21, 34.11], [-3.04, -9.01, 33.92], [-7.87, -7.25, 33.51], [-7.65, -9.46, 32.66], [-4.77, -10.16, 31.83], [-10.32, -8.92, 31.31], [-7.69, -7.12, 30.47], [-6.46, -9.33, 30.54], [-4.58, -7.86, 30.19]], "largest_force_eV_per_A": 0.044}, "run_times": ["structure search with the learned potential PET-MAD and D3 (213 atoms): 345 s on 16 vCPUs (AMD EPYC).", "r²SCAN+rVV10 potentials and edges of a bulk crystal in our DFT code, 2 runs (2 to 5 atoms): 3 to 6 s each on 16 vCPUs (AMD EPYC).", "HSE06 band edges of a bulk crystal in our DFT code, 2 runs (2 to 5 atoms): 4 to 7 s each on 16 vCPUs (AMD EPYC).", "r²SCAN+rVV10 relaxation of a slab in our DFT code, 3 runs (105 to 213 atoms): 73 to 1,902 s each on 16 vCPUs (AMD EPYC, Intel Xeon).", "r²SCAN+rVV10 single point of a slab in our DFT code, 3 runs (105 to 213 atoms): 92 to 589 s each on 16 vCPUs (AMD EPYC, Intel Xeon)."]}